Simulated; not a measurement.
{"series": "Adsorption of the fluorocarbons on hydroxylated bixbyite Y₂O₃(111), with 3.1 bridging OH per nm²", "what_changes": "the carbon frame", "about": "These values are gathered from the members' own records, and the series may have further members that aren't given here. A pair of members is compared in the methods that have both. The methods disagree on it if two put it in opposite orders, each by more than any stated margin, and it's otherwise too close to tell if one is within that margin. Signs are counted likewise. A percentage is null where the mean size is within the margin. Agreement between methods doesn't show that they're right.", "quantities": [{"quantity": "adsorption energy, in eV", "methods_and_checks": ["Plane-wave PAW DFT, with one adsorbate in a periodic slab's cell. A learned potential proposed the poses, r²SCAN+rVV10 relaxed the best, and the other functionals took its lowest structure, which they relaxed again on metals and left as it was elsewhere, so another form may be lower in them. Each value is for the lowest structure found in which the adsorbate stays whole, counted from the clean slab and the free adsorbate, and is negative for binding. A member that reacted in every start, or in effect in its lowest structure, is missing. Reactions weren't searched for and no barrier was calculated, so a member with no remark on a lower product may be only metastable too. Members can also differ in their cell, as each one's coverage shows, and unlike surfaces in their slab's thickness and in how fully they're ended."], "members": [{"member": "CF4", "note": "0.5 per nm²; F bonded to the surface's Y at 2.84 Å; its class is unchecked against measurements", "r²SCAN+rVV10": -0.4, "rev-vdW-DF2": -0.24, "RPBE-D3": -0.11, "HSE06-D3": -0.28, "ωB97M-V": -0.37}, {"member": "C4F6", "note": "0.5 per nm²; C bonded to the surface's O at 1.33 Å, hydrogen-bonded; the search also met a lower product of a reaction, at -4.07 eV in r²SCAN+rVV10; its class is unchecked against measurements", "r²SCAN+rVV10": -2.2, "rev-vdW-DF2": -1.82, "RPBE-D3": -1.42, "HSE06-D3": -2.07, "ωB97M-V": -2.24}, {"member": "C4F8", "note": "0.5 per nm²; F bonded to the surface's Y at 2.84 Å; its class is unchecked against measurements", "r²SCAN+rVV10": -0.59, "rev-vdW-DF2": -0.39, "RPBE-D3": -0.27, "HSE06-D3": -0.48, "ωB97M-V": -0.58}], "agreement": {"margin": 0.05, "all methods": {"on_each_member's_sign": {"agree": 3, "disagree": 0}, "on_each_pair's_order": {"agree": 3, "disagree": 0}}, "rev-vdW-DF2 against r²SCAN+rVV10": {"on_each_member's_sign": {"agree": 3, "disagree": 0}, "on_each_pair's_order": {"agree": 3, "disagree": 0}, "mean_difference": 0.247, "mean_absolute_difference_as_percent_of_the_mean_size": 23.2, "mean_absolute_difference_in_changes_between_members_as_percent_of_their_mean_size": 12.2}, "RPBE-D3 against r²SCAN+rVV10": {"on_each_member's_sign": {"agree": 3, "disagree": 0}, "on_each_pair's_order": {"agree": 3, "disagree": 0}, "mean_difference": 0.463, "mean_absolute_difference_as_percent_of_the_mean_size": 43.6, "mean_absolute_difference_in_changes_between_members_as_percent_of_their_mean_size": 27.2}, "HSE06-D3 against r²SCAN+rVV10": {"on_each_member's_sign": {"agree": 3, "disagree": 0}, "on_each_pair's_order": {"agree": 3, "disagree": 0}, "mean_difference": 0.12, "mean_absolute_difference_as_percent_of_the_mean_size": 11.3, "mean_absolute_difference_in_changes_between_members_as_percent_of_their_mean_size": 1.1}, "ωB97M-V against r²SCAN+rVV10": {"on_each_member's_sign": {"agree": 3, "disagree": 0}, "on_each_pair's_order": {"agree": 3, "disagree": 0}, "mean_difference": 0.0, "mean_absolute_difference_as_percent_of_the_mean_size": 2.5, "mean_absolute_difference_in_changes_between_members_as_percent_of_their_mean_size": 3.9}}}]}